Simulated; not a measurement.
{"formula": "Hf2AlSn", "space_group": "P2_1/m", "property": "Bader charges", "method": {"name": "r²SCAN, with Bader's analysis of the density", "program": "our DFT code", "known_error": "In our tests on over 100 crystals, our DFT code's and VASP's mean charges of an element differed by 0.01 e in the median, and by about 0.3 e at most, in perchlorates, where our DFT code's match a calculation with all the electrons."}, "notes": ["Sites are numbered by element in the order of the structure's list, and are given only where an element's atoms differ by 0.05 e or more.", "A Bader charge is not an oxidation state: in a salt it's usually smaller, and in an alloy it also counts how the atoms share the space.", "Our own script averages the atoms' charges, and gives any maximum of the density on a bond between two like atoms of a non-metal or metalloid to those atoms.", "Electrons between the atoms, as in an electride, count as an atom's unless the density has a maximum there.", "The values leave out spin–orbit coupling."], "values": {"mean_charges_e": {"Hf": 1.15, "Al": -0.45, "Sn": -1.85}, "charges_of_unlike_sites_e": {"Hf1": 1.11, "Hf2": 1.19}, "mean_basin_volumes_Å3": {"Hf": 17.5, "Al": 18.2, "Sn": 29.5}}, "structure": {"cell": {"a": 5.636, "b": 4.011, "c": 7.817, "beta": 110.72}, "sites": [["Hf", "2e", 0.2437, 0.25, 0.4337], ["Hf", "2e", 0.6903, 0.25, 0.9183], ["Al", "2e", 0.6307, 0.25, 0.2936], ["Sn", "2e", 0.1107, 0.25, 0.7902]], "relaxed_in": "r²SCAN", "starting_structure": "a guess, made by putting other elements into a known structure and scaling its cell"}, "ground_state": {"method": "r²SCAN", "program": "our DFT code", "energy_above_hull_meV_per_atom": 109, "magnetic_order": "none"}, "run_times": {"this_property": ["Our DFT code, r²SCAN single point with Bader charges (8 atoms, 560 k-points): 16 s on 16 vCPUs (AMD EPYC)."]}}